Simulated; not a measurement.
{"formula": "Cu4MnSi2S7", "space_group": "C2", "property": "magnetic ground state among collinear orders", "method": {"name": "r²SCAN", "program": "dft", "known_error": "On insulators without a U in our tests, it told rightly whether a magnet has a net moment or is an antiferromagnet in 124 of 135, missed measured ordered moments by 0.4 μB on average, and gave an order to 9 of 22 that really have none. Its competing phases and elements may have used one too. Put on one zero, their energies agreed within 0.13 meV per atom in nine of ten, but about one magnetic run in fifty ended in another state."}, "notes": ["The moments are spins alone, and a site's is that within a sphere whose radius is about 0.4 of its atom's shortest bond."], "caution": "Some of these results are doubtful; see the notes after them.", "structure": {"cell": {"a": 11.522, "b": 5.324, "c": 8.298, "beta": 99.52}, "sites": [["Cu", "4c", 0.1403, -0.0003, 0.4359], ["Cu", "4c", 0.2091, 0.5, 0.1424], ["Mn", "2a", 0, 0.0166, 0], ["Si", "4c", 0.077, 0.5215, 0.7108], ["S", "2b", 0, 0.2788, 0.5], ["S", "4c", 0.0645, 0.7381, 0.2262], ["S", "4c", 0.1471, 0.2765, 0.9074], ["S", "4c", 0.215, 0.741, 0.6469]], "relaxed_in": "r²SCAN", "starting_structure": "a guess, made by putting other elements into another crystal's structure, and relaxing or resizing it with learned potentials"}, "values": {"magnetic_order": "antiferromagnetic", "kind_of_order_is_decided_in_this_method": true, "net_moment_μB_per_formula_unit": 0.0, "site_moments_μB": {"Mn": [4.16, -4.16]}, "list_of_orders": [{"order": "the ground state's order (spins opposed in all of the Mn–Mn pairs at 5.32 Å, half at 6.35 Å and none at 8.30 Å)", "energy_meV_per_magnetic_atom": -1.5}, {"order": "spins opposed in all of the Mn–Mn pairs at 5.32 Å, half at 6.35 Å and all at 8.30 Å", "energy_meV_per_magnetic_atom": -1.1}, {"order": "spins opposed in none of the Mn–Mn pairs at 5.32 Å, none at 6.35 Å and all at 8.30 Å", "energy_meV_per_magnetic_atom": -0.6}, {"order": "parallel spins", "energy_meV_per_magnetic_atom": 0}]}, "ground_state": {"method": "r²SCAN", "program": "dft", "energy_above_hull_meV_per_atom": 0}, "notes_on_the_results": {"notes": ["By their coarse meshes of k-points, the list's energies can be several meV off.", "Spins are opposed in all of the Mn–Mn pairs at 5.32 Å and in half at 6.35 Å. The spins form alternating (110) layers, 4.8 Å apart.", "This is the lowest state found from six collinear starts. The list's distances and energies, per Mn, are from rougher runs with fewer k-points, on the structure relaxed from parallel spins. With the full k-points, and relaxed only where that promised a gain, this state lies 1.4 meV per Mn below parallel spins. Relaxing this order promised next to no gain, so its structure is the one to which the parallel start relaxed. The list leaves out further states, from +0.6 up.", "Without a U, the gap in r²SCAN of a compound with moments on an open d shell can be several times too narrow."]}}